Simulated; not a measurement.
{"reaction": "ZrF4 + Al(CH3)3 → Zr(CH3)F3 + Al(CH3)2F", "what": "Exchange of ligands in the gas: F on Zr changes places with CH3 on the Al of Al(CH3)3.", "about": "One reaction of two uncharged molecules in the gas. The first is a precursor for atomic layer or chemical vapour deposition, a fragment of one or the product of its earlier exchanges, and the other a co-reactant, etchant, by-product or radical that it may meet. Such reactions run where doses overlap, and are only analogues of those on a surface. The reaction was listed by rule, so the same pair may react faster in another way, and its molecules may never have been made. Each is taken as a monomer, though some, such as BH3 and many of Al's, dimerise. Formulas show which atoms are joined, and no multiple bonds.", "method": {"program": "PySCF 2.15.1, in Gaussian basis sets with density fitting. Elements beyond Kr have scalar-relativistic core potentials, and lighter ones no relativity.", "search": "The learned potential OrbMol-v2 searched each molecule's shapes, conformers and spins. It sought the path from random guesses with the bonds half made, and by drawing the free molecules together, and followed each saddle down on both sides. Isomers of one complex are taken to interconvert freely.", "structures": "The lowest few forms of each molecule and the lowest path's saddles were relaxed in ωB97X-D3(BJ), in def2-TZVP with def2-SVP on C and H. So were that path's intermediates, and the reactants' complex and the deepest one where the potential binds them by over 34 kJ/mol, in one whole spin. That functional also gave the harmonic vibrations (by finite differences), the dipoles, the Mayer bond orders and the Hirshfeld charges, whose free atoms are spherical, spin-restricted Hartree–Fock ones.", "energies": "Single points on those structures in def2-TZVPD, with no counterpoise correction. ωB97M-V is the main method, and each molecule has the spin that is lowest in it. Open shells are unrestricted, and so is a singlet saddle, pair's complex or molecule with a partly filled d shell, where ωB97X-D3(BJ) finds that lower. Those states were tested for stability only in that functional, from which the others start. The d⁰ molecules of Cr, Ru and Os were tested too, unless a doubt says otherwise, but are taken as open shells only where all four functionals prefer that by 8 kJ/mol or more, since exact exchange favours it. Other singlet molecules are restricted and untested. r²SCAN has no exact exchange, and usually puts barriers too low. Spin–orbit coupling is left out, but for the levels of free O, OH and halogen atoms, which are from separate first-order PBE0 runs in our DFT code.", "CCSD(T)": "On restricted Hartree–Fock orbitals with a frozen core, in def2-TZVPP, plus MP2's change on going to def2-QZVPP. It isn't extrapolated to a complete basis. Transition metals' outer s and p shells, and the d shells of Ga to Br and In to I, are correlated in these valence bases with no counterpoise correction, which overbinds their saddles and complexes (by up to 26 kJ/mol, or 39%, in a few tests in MP2).", "thermal_terms": "Ideal gases at 1 bar, of rigid rotors with unscaled harmonic vibrations, each in one conformer. The entropy of modes under about 100 cm⁻¹ is damped by Grimme's formula. All the methods share these terms.", "rates": "Transition-state theory from the free reactants over each saddle, with Eckart's tunnelling. That is in series with their meeting, as hard spheres 5 Å across, and with the products' parting, by detailed balance with such a meeting (or for a single product, with its falling apart at kT/h). They're forward rates, in the limit of high pressure, with any complex in a steady state. An error of 10 kJ/mol changes one eightfold at 300 °C. The shared entropies' error can be tenfold too, and isn't in the spread."}, "known_errors": ["Against measurements on small molecules, ωB97M-V missed three of our five marks. Its reaction enthalpies are off by 7 kJ/mol on average (8%) in 27 cases with no transition metal, which passed, and by 20 (24%) in 14 with one, which missed. Its 16 rates of abstraction are off threefold on average, which passed. Its 12 other rates are off twentyfold, and their changes between like cases by 106%, which missed. The worst are its only two of transition metals: Ti(NMe2)4 with NH3 is ten million times too slow, for no known reason, and Fe(CO)4 with H2, which changes spin, 20,000 times too fast. Its 20 activation energies are off by 7 kJ/mol (42%), which missed. In that order CCSD(T), which lacks that Ti case, is off by 6%, 16%, elevenfold, eightfold and 21%. Four more cases have no calculated rate. Nearly all the rates are of silanes and germanes, and none is of Mo, W, Ru, Rh or Ir, nor of an exchange between centres, a silylation, an addition to an oxo or a transfer of O.", "In 47 random cases with a rate, most of them small, a separate search from other random starts gave one over ten times higher in 1 (2%), by 300,000 times, and over ten times lower in 2.", "DFT refines only the potential's lowest saddle for a stage, unless that fails. "], "molecules": {"ZrF4": {"spin": "singlet", "reacting_bonds": ["Zr–F 1.90 Å, order 0.92"], "charges_e": ["Zr +1.06"], "dipole_D": 0.01, "symmetry_number": 12}, "Al(CH3)3": {"spin": "singlet", "reacting_bonds": ["Al–C 1.96 Å, order 1.05"], "dipole_D": 0.01, "symmetry_number": 6}, "Zr(CH3)F3": {"spin": "singlet", "reacting_bonds": ["Zr–C 2.20 Å, order 1.02"], "charges_e": ["Zr +0.96"], "dipole_D": 1.11, "symmetry_number": 3}, "Al(CH3)2F": {"spin": "singlet", "reacting_bonds": ["Al–F 1.67 Å, order 1.06"], "charges_e": ["Al +0.65"], "dipole_D": 1.97, "symmetry_number": 2}}, "reaction_enthalpy_at_298_K_kJ_mol": {"ωB97M-V": 16.7, "PW6B95-D3(BJ)": 14.9, "PBE0-D3(BJ)": 17.7, "r²SCAN-D4": 18.5, "CCSD(T)": 13.8, "range": "4.7 kJ/mol, 29% of their mean size", "signs": "agree"}, "of_which_zero_point_kJ_mol": -1.0, "reaction_entropy_at_298_K_J_mol_K": 24.2, "ωB97M-V_reaction_free_energy_at_1_bar_kJ_mol": {"100 °C": 7.6, "200 °C": 5.1, "300 °C": 2.6, "400 °C": 0.0}, "paths": [{"whole_spin": "singlet", "tries": 64, "path": "The lowest found. A lower one may exist.", "stages": [{"no_barrier": "On the potential the free reactants can fall together into an intermediate with both the old and the new bonds with no barrier. ωB97X-D3(BJ) single points at 24 places on that approach, from +2 to -135 kJ/mol over those molecules in their lowest spins, show none over 4 kJ/mol, though one between two of them wouldn't show, and that functional and basis tend to bind more than ωB97M-V does."}, {"no_barrier": "On the potential the free products can fall together into an intermediate with both the old and the new bonds with no barrier. ωB97X-D3(BJ) single points at 22 places on that approach, from +2 to -152 kJ/mol over those molecules in their lowest spins, show none over 4 kJ/mol, though one between two of them wouldn't show, and that functional and basis tend to bind more than ωB97M-V does."}], "lowest_complexes_found": [{"what": "the products' complex", "enthalpy_over_the_free_reactants_at_298_K_kJ_mol": {"ωB97M-V": -130.1, "PW6B95-D3(BJ)": -129.6, "PBE0-D3(BJ)": -121.0, "r²SCAN-D4": -130.9, "range": "9.9 kJ/mol, 8% of their mean size", "signs": "agree"}, "entropy_at_298_K_J_mol_K": -149.7, "parting": ["Zr–F 2.14 Å, order 0.39", "Al–C 4.18 Å, order 0.00"], "forming": ["Zr–C 2.19 Å, order 1.09", "Al–F 1.83 Å, order 0.57"], "other_bonds_between_the_two": ["F–Al 1.83 Å, order 0.57"], "charge_on_the_first_reactants_atoms_e": -0.05}, {"what": "an intermediate with both the old and the new bonds", "enthalpy_over_the_free_reactants_at_298_K_kJ_mol": {"ωB97M-V": -90.2, "PW6B95-D3(BJ)": -94.3, "PBE0-D3(BJ)": -85.7, "r²SCAN-D4": -94.1, "range": "8.6 kJ/mol, 9% of their mean size", "signs": "agree"}, "entropy_at_298_K_J_mol_K": -172.8, "parting": ["Zr–F 2.18 Å, order 0.34", "Al–C 2.03 Å, order 0.80"], "forming": ["Zr–C 2.61 Å, order 0.34", "Al–F 1.80 Å, order 0.65"], "other_bonds_between_the_two": ["Zr–Al 2.72 Å, order 0.14", "Zr–C 2.62 Å, order 0.33"], "charge_on_the_first_reactants_atoms_e": -0.19}]}], "rates": {"no_saddle": "The methods enter only by the reaction's free energy, so their agreement says nothing of the rate's error.", "°C": [100, 200, 300, 400], "log10_rate_constant_cm3_per_molecule_and_s": {"ωB97M-V": [-10.6, -10.1, -9.9, -9.7], "PW6B95-D3(BJ)": [-10.4, -10.0, -9.8, -9.6], "PBE0-D3(BJ)": [-10.7, -10.2, -9.9, -9.7], "r²SCAN-D4": [-10.9, -10.3, -10.0, -9.8], "CCSD(T)": [-10.3, -9.9, -9.7, -9.6], "range": [0.6, 0.4, 0.3, 0.2]}, "ωB97M-V_log10_chance_per_collision": [-1.1, -0.7, -0.4, -0.3], "ωB97M-V_limited_at_300_°C_by": "the products' parting, so this is only a ceiling, and the need to line up can make the real rate far lower"}, "doubts": ["Some of these results are doubtful; see the notes after them."], "notes_on_the_results": {"doubts": ["At 100 °C and 1 bar a complex's free energy in ωB97M-V is 74 kJ/mol under both the free reactants' and the products'. So once collisions have cooled it the pair can be held there, and the products may come far more slowly than this rate, which counts only free reactants."]}, "run_times": ["search over shapes, conformers and spins, with the learned potential OrbMol-v2, 4 runs (5 to 13 atoms): 18 to 26 s each on 4 vCPUs (AMD EPYC).", "ωB97X-D3(BJ) relaxations and vibrations, and single points in four functionals, in PySCF, 2 runs (5 to 8 atoms): 78 to 145 s each on 8 vCPUs (AMD EPYC).", "ωB97X-D3(BJ) relaxations and vibrations, and single points in four functionals, in PySCF, 2 runs (10 to 13 atoms): 127 to 320 s each on 4 vCPUs (AMD EPYC).", "search for a reaction's path, with the learned potential OrbMol-v2 (18 atoms): 429 s on 16 vCPUs (AMD EPYC).", "ωB97X-D3(BJ) single points along a path, in PySCF, 2 runs (18 atoms): 325 to 405 s each on 8 vCPUs (AMD EPYC, Intel Xeon).", "ωB97X-D3(BJ) relaxation of a complex, its vibrations, and single points in four functionals, in PySCF, 3 runs (18 atoms): 1,575 to 2,025 s each on 8 vCPUs (AMD EPYC).", "CCSD(T) in a triple-zeta basis, and MP2 in that and a quadruple-zeta one, in PySCF, 4 runs (5 to 13 atoms): 151 to 500 s each on 8 vCPUs (AMD EPYC)."]}